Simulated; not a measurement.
{"formula": "Mo5Mn5Si6", "space_group": "Amm2", "property": "plasma frequency and Fermi velocity", "method": {"name": "r²SCAN", "program": "The DFT code and BoltzTraP2 26.3.1", "known_error": "In our tests on 28 metals, its plasma frequencies missed the measured ones by 13% in the median and were mostly too high, most of all in the magnets Fe and FeSn, at 1.7 and 2.6 times the measured."}, "notes": ["BoltzTraP2 interpolated the bands from 439 irreducible k-points. The sums over the Fermi surface are at 300 K, without spin–orbit coupling. The plasma frequency is Drude's, unscreened. All electrons are taken to have one mean free path λ, which isn't calculated. Correlations that make electrons heavier are left out.", "These are the figures of the magnetic order that is given, and can change much with that order.", "The remaining notes are on the crystal's structure and ground state.", "r²SCAN can give a metal moments that are too large, or that the real one lacks, and can choose the wrong order."], "structure": {"cell": {"a": 4.862, "b": 12.297, "c": 7.055}, "sites": [["Mo", "2a", 0, 0, 0], ["Mo", "4d", 0, 0.1219, 0.3712], ["Mo", "4e", 0.5, 0.1202, 0.1256], ["Mn", "2b", 0.5, 0, 0.4747], ["Mn", "8f", 0.2501, 0.1671, 0.7485], ["Si", "2a", 0, 0, 0.6483], ["Si", "2b", 0.5, 0, 0.8372], ["Si", "4d", 0, 0.2018, 0.046], ["Si", "4e", 0.5, 0.2001, 0.4513]], "relaxed_in": "r²SCAN", "starting_structure": "a guess, made by putting other elements into another crystal's structure, and relaxing or resizing it with learned potentials"}, "values": {"plasma_frequency_eV": 1.88, "rms_fermi_velocity_1e5_m_per_s": 1.84, "resistivity_times_mean_free_path_1e-16_ohm_m2": 28.1, "lowest_plasma_frequency_eV": 1.75, "highest_plasma_frequency_eV": 2.1, "resistivity_times_mean_free_path_along_best_axis_1e-16_ohm_m2": 22.7, "resistivity_times_mean_free_path_along_worst_axis_1e-16_ohm_m2": 32.1, "spin_polarisation_of_current_percent": 21}, "ground_state": {"method": "r²SCAN", "program": "dft", "energy_above_hull_meV_per_atom": 3, "magnetic_order": "ferromagnetic"}, "notes_on_the_results": {"notes": ["The plasma frequency is 2.10 eV along a, 1.76 along b and 1.75 along c, with a root mean square of 1.88.", "The resistivity times λ is 22.7 × 10⁻¹⁶ Ω m² along a, 31.5 along b and 32.1 along c, with a harmonic mean of 28.1.", "The mean plasma frequency is 1.46 eV for the majority spin and 1.18 eV for the minority spin, which add in squares. In these sums the two spins have 0.34 and 0.19 states per eV and atom, with root-mean-square velocities of 1.78 and 1.94 × 10⁵ m/s. With one relaxation time, the current's spin polarisation is 21%, in favour of the majority spin."]}, "run_times": {"this_property": ["r²SCAN single point with band energies, 5 runs (16 atoms, 420 k-points, spin-polarised): from 36 s (bands at 72 k-points) to 1.7 min (bands at 320 k-points) on 16 vCPUs (AMD EPYC), summing to 6.0 min.", "BoltzTraP2, band interpolation and Boltzmann transport, 3 runs (16 atoms): from 4 s (16 bands, 72 irreducible k-points) to 7 s (17 bands, 439 irreducible k-points) on 4 vCPUs (AMD EPYC), summing to 15 s.", "Together these used 96 vCPU-minutes."]}}